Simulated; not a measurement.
{"material": "Pm-3m FeNi₃(110) on P6₃mc AlN(11-20)", "family": "metals on semiconductors and insulators", "design": {"substrate": "AlN", "film": "FeNi3", "fit": 1}, "method": "One abrupt interface between two stoichiometric slabs in vacuum, at 0 K, with the film strained to the substrate. Indices are on the axes of each space group's standard setting. Each crystal was relaxed beforehand in r²SCAN+rVV10 in VASP. The learned potential PET-MAD ranked its faces and endings, and with D3 chose the arrangement, and but for magnetic metals and some other magnets set the film's thinning and inner displacements and each slab's far face, which DFT holds as they are. r²SCAN+rVV10 in our DFT code (PAW, 480 eV, dipole correction) relaxed up to 6 Å on each side of the interface, and the same atoms of each slab alone, for up to three pairs of endings. The values are those of the pair with the highest work of separation less the cost of its two cuts, which is the potential's less what the bare slabs gain in DFT. Band edges are those of the unstrained bulk crystals in HSE06, plus any spin–orbit shift from r²SCAN in VASP, lined up by the atoms' potentials in each slab's middle, and followed to the interface along any field there.", "check_against_measurements": {"summary": "The barriers were compared with published measurements on 249 pairs, whatever face was measured and with a pair's two barriers related by its measured gap, and were 0.45 eV off for electrons and 0.53 for holes (root mean square), with the largest misses on wide gaps. Their differences between two substrates under one metal beat predicting none, though for electrons only narrowly without the gaps of over 5 eV, but those between two metals on one substrate didn't: they were 0.44 eV off against 0.38, though 70% of those measured at 0.2 eV or more had the right sign. The works were compared with those of 62 pairs, mostly from liquid drops on ceramics or glass and then raised by 28% (the median by which the solid metals' calculated surface energies exceed their liquids' measured surface tensions), and were 0.76 J/m² too high on average, most of all on nitrides, SiC and diamond, and their differences were worse than predicting none (1.04 against 0.54 J/m²). The dipole is unchecked. Where two metals' barriers were calculated to differ by 0.65 eV or more, the measured difference was typically a third of that, so a ranking of metals is the calculation's, and may not hold in real contacts. The 25 electron barriers that were calculated at 0.6 eV or less, with 1.5 eV or more for holes, were 0.5 eV too low on average. About a fifth of the library was added after this comparison: most of its magnets, ordered alloys and semimetals, every crystal of over 24 atoms, and those with Pr, Nd or a noble gas. Eleven electron barriers with those metals, seven of them Cr's, were then 0.77 eV off, or 0.43 without Cr on BN, which was 2.2 eV too low. Three more were stopped unfinished.", "properties": {"electron barrier": {"bar": "missed, with an error in a change of substrate of 0.63 eV, against a bar of 0.40 and 1.31 for predicting no change", "least_change_taken_as_resolved": "0.65 eV"}, "hole barrier": {"bar": "missed, with an error in a change of substrate of 0.80 eV, against a bar of 0.40 and 1.71 for predicting no change", "least_change_taken_as_resolved": "0.8 eV"}}, "failed": {"a barrier's change between two metals on one substrate": "an error of 0.44 eV, against a bar of 0.40 and 0.38 for predicting no change", "work of separation": "an error in a change of 1.04 J/m², against a bar of 0.45 and 0.54 for predicting no change"}}, "known_limit": "Against measurements of liquid metals on crystals with a gap, this method's works of separation did worse than predicting no change. They are those of ideal, clean faces, and can be many times the measured ones, above all on diamond, SiC and nitrides.", "warnings": ["Nothing tests how far the two crystals would react in time, or whether this interface could be grown. Other faces, endings or oxygen contents can give very different values."], "substrate": {"formula": "AlN", "space_group": "P6_3mc", "lattice_lengths_A": [3.102, 3.102, 4.972], "face": "(11-20)", "cells_in_the_ending": 1, "outer_planes_before_relaxing": "Al₂N₂, Al₂N₂ at 1.6 Å", "on_the_relaxed_bare_face": "each element's outermost atom lies at a depth of 0.0 Å for N and 0.2 Å for Al", "hse06_gap_eV": 5.64, "r2scan_rvv10_gap_without_spin_orbit_coupling_eV": 4.88, "spin_orbit_coupling_included": false, "bare_ionisation_energy_eV": 6.85, "bare_electron_affinity_eV": 1.2}, "film": {"formula": "FeNi3", "space_group": "Pm-3m", "lattice_lengths_A": [3.505, 3.505, 3.505], "face": "(110)", "cells_in_the_ending": 1, "outer_planes_before_relaxing": "Ni₂, FeNi at 1.2 Å, Ni₂ at 2.5 Å", "on_the_relaxed_bare_face": "each element's outermost atom lies at a depth of 0.0 Å for Ni and 1.1 Å for Fe", "note": "The lattice lengths are the unstrained crystal's, and the bare levels the strained film's.", "bare_work_function_eV": 4.38}, "fit": "3 cells of FeNi₃(110) on 2 of AlN(11-20), with [1-10] along [0001], in 53.4 Å² and 156 atoms; the film is strained by +2.2% and +0.3% in the plane and −1.4% along its normal", "values": {"electron_barrier_eV": 3.14, "hole_barrier_eV": 2.51, "work_of_separation_J_per_m2": 2.42, "shortest_distance_across_A": 1.97, "interface_dipole_eV": 0.04}, "standard_errors": {}, "definitions": {"electron_barrier_eV": "The substrate's conduction edge less the Fermi level.", "hole_barrier_eV": "The Fermi level less the substrate's valence edge.", "work_of_separation_J_per_m2": "The energy to part the interface into two relaxed slabs, with the film still strained.", "shortest_distance_across_A": "The shortest distance between an atom of the substrate and one of the film.", "interface_dipole_eV": "How far joining raises the film's levels against the substrate's, from where a common vacuum level puts them."}, "search": ["the learned potential PET-MAD, with D3's dispersion, relaxed 32 placings of 2 pairs of endings, and has a work of separation of 2.51 J/m² for this one", "AlN ends, before relaxing and in one cell of its face, in Al₂N₂, Al₂N₂ at 1.6 Å", "FeNi₃ ends, before relaxing and in one cell of its face, in Ni₂, FeNi at 1.2 Å, Ni₂ at 2.5 Å", "the potential has no spin, and was given Cr in place of Fe", "in the search, ferromagnetic FeNi₃ kept its bulk's structure throughout"], "other_endings": ["in the same DFT with FeNi₃ ending in FeNi, Ni₂ at 1.2 Å, FeNi at 2.5 Å, which ranks 0.21 J/m² behind: electron barrier 2.83 eV, hole barrier 2.82 eV, dipole +0.09 eV and work of separation 2.17 J/m², with a bare work function of 4.12 eV for FeNi₃ and Fe–N nearest across (its joined cell's furthest atom, of Fe, moved 0.34 Å)"], "bonding": "shortest distance across 1.97 Å (Ni–N, the film's atom first); contacts within 1.17 times their covalent radii and 0.7 Å of both atoms' shortest: Ni–N 7.5 per nm² at 1.97–2.02 Å, Ni–Al 15.0 per nm² at 2.36–2.57 Å", "structure": {"cell_A": [[4.972, 0.0, 0.0], [0.0, 10.744, 0.0], [0.0, 0.0, 43.2]], "symbols": "Al Al N N Al Al N N Al Al N N Al Al N N Al Al N N Al Al N N Al Al N N Al Al N N Al Al N N Al Al N N Al Al N N Al Al N N Al Al N N Al Al N N Al Al N N Al Al N N Al Al N N Al Al N N Al Al N N Al Al N N Al Al N N Al Al N N Al Al N N Al Al N N Fe Ni Ni Ni Fe Ni Ni Ni Fe Ni Ni Ni Fe Ni Ni Ni Fe Ni Ni Ni Fe Ni Ni Ni Fe Ni Ni Ni Fe Ni Ni Ni Fe Ni Ni Ni Fe Ni Ni Ni Fe Ni Ni Ni Fe Ni Ni Ni Fe Ni Ni Ni Fe Ni Ni Ni Fe Ni Ni Ni", "substrate_atoms": 96, "positions_from_the_learned_potential_A": [[4.87, 0.73, 6.89], [2.38, 4.64, 6.88], [3.11, 0.9, 6.72], [0.62, 4.48, 6.72], [0.0, 3.57, 8.2], [2.49, 1.8, 8.2], [3.08, 3.58, 8.23], [0.59, 1.79, 8.24], [4.96, 0.89, 9.81], [2.48, 4.48, 9.81], [3.06, 0.91, 9.79], [0.58, 4.47, 9.79], [4.96, 3.58, 11.35], [2.48, 1.79, 11.35], [3.07, 3.58, 11.34], [0.58, 1.79, 11.34], [4.96, 0.9, 12.89], [2.48, 4.48, 12.89], [3.07, 0.9, 12.89], [0.58, 4.48, 12.89], [4.96, 3.58, 14.44], [2.48, 1.79, 14.44], [3.07, 3.58, 14.44], [0.58, 1.79, 14.44], [4.96, 0.9, 15.99], [2.48, 4.48, 15.99], [3.07, 0.9, 15.99], [0.58, 4.48, 15.99], [4.96, 3.58, 17.55], [2.48, 1.79, 17.55], [3.07, 3.58, 17.55], [0.58, 1.79, 17.55], [4.97, 0.89, 19.09], [2.48, 4.48, 19.09], [3.07, 0.89, 19.09], [0.58, 4.48, 19.09], [4.97, 3.58, 20.62], [2.49, 1.8, 20.62], [3.07, 3.59, 20.65], [0.59, 1.78, 20.66], [0.01, 0.88, 22.22], [2.49, 4.49, 22.22], [3.1, 0.86, 22.15], [0.61, 4.51, 22.16], [4.96, 3.59, 23.6], [2.48, 1.79, 23.58], [3.15, 3.51, 23.66], [0.67, 1.86, 23.68], [4.87, 6.11, 6.89], [2.38, 10.01, 6.88], [3.11, 6.27, 6.72], [0.62, 9.85, 6.72], [0.0, 8.94, 8.2], [2.49, 7.18, 8.2], [3.08, 8.95, 8.23], [0.59, 7.16, 8.24], [4.96, 6.26, 9.81], [2.48, 9.85, 9.81], [3.06, 6.28, 9.79], [0.58, 9.84, 9.79], [4.96, 8.95, 11.35], [2.48, 7.17, 11.35], [3.07, 8.95, 11.34], [0.58, 7.16, 11.34], [4.96, 6.27, 12.89], [2.48, 9.85, 12.89], [3.07, 6.27, 12.89], [0.58, 9.85, 12.89], [4.96, 8.95, 14.44], [2.48, 7.16, 14.44], [3.07, 8.95, 14.44], [0.58, 7.16, 14.44], [4.96, 6.27, 15.99], [2.48, 9.85, 15.99], [3.07, 6.27, 15.99], [0.58, 9.85, 15.99], [4.96, 8.95, 17.55], [2.48, 7.16, 17.55], [3.07, 8.95, 17.55], [0.58, 7.16, 17.55], [4.96, 6.27, 19.09], [2.48, 9.85, 19.09], [3.07, 6.27, 19.09], [0.58, 9.85, 19.1], [4.95, 8.95, 20.63], [2.47, 7.16, 20.62], [3.06, 8.95, 20.64], [0.57, 7.17, 20.65], [4.94, 6.26, 22.19], [2.46, 9.86, 22.18], [3.06, 6.28, 22.2], [0.57, 9.83, 22.2], [4.9, 8.87, 23.68], [2.41, 7.26, 23.65], [3.03, 9.01, 23.74], [0.55, 7.11, 23.75], [4.76, 0.9, 36.48], [2.28, 0.9, 36.48], [1.04, 2.69, 35.26], [3.52, 2.69, 35.26], [2.28, 0.9, 34.04], [4.76, 0.9, 34.04], [3.52, 2.69, 32.82], [1.04, 2.69, 32.82], [4.76, 0.9, 31.6], [2.28, 0.9, 31.6], [1.04, 2.69, 30.37], [3.52, 2.69, 30.37], [2.28, 0.9, 29.15], [4.76, 0.9, 29.15], [3.52, 2.69, 27.93], [1.04, 2.69, 27.93], [4.76, 0.9, 26.71], [2.28, 0.9, 26.71], [1.04, 2.69, 25.49], [3.52, 2.69, 25.49], [4.76, 4.48, 36.48], [2.28, 4.48, 36.48], [1.04, 6.27, 35.26], [3.52, 6.27, 35.26], [2.28, 4.48, 34.04], [4.76, 4.48, 34.04], [3.52, 6.27, 32.82], [1.04, 6.27, 32.82], [4.76, 4.48, 31.6], [2.28, 4.48, 31.6], [1.04, 6.27, 30.37], [3.52, 6.27, 30.37], [2.28, 4.48, 29.15], [4.76, 4.48, 29.15], [3.52, 6.27, 27.93], [1.04, 6.27, 27.93], [4.76, 4.48, 26.71], [2.28, 4.48, 26.71], [1.04, 6.27, 25.49], [3.52, 6.27, 25.49], [4.76, 8.07, 36.48], [2.28, 8.07, 36.48], [1.04, 9.86, 35.26], [3.52, 9.86, 35.26], [2.28, 8.07, 34.04], [4.76, 8.07, 34.04], [3.52, 9.86, 32.82], [1.04, 9.86, 32.82], [4.76, 8.07, 31.6], [2.28, 8.07, 31.6], [1.04, 9.86, 30.37], [3.52, 9.86, 30.37], [2.28, 8.07, 29.15], [4.76, 8.07, 29.15], [3.52, 9.86, 27.93], [1.04, 9.86, 27.93], [4.76, 8.07, 26.71], [2.28, 8.07, 26.71], [1.04, 9.86, 25.49], [3.52, 9.86, 25.49]], "relaxed_positions_A": [[4.87, 0.73, 6.89], [2.38, 4.64, 6.88], [3.11, 0.9, 6.72], [0.62, 4.48, 6.72], [0.0, 3.57, 8.2], [2.49, 1.8, 8.2], [3.08, 3.58, 8.23], [0.59, 1.79, 8.24], [4.96, 0.89, 9.81], [2.48, 4.48, 9.81], [3.06, 0.91, 9.79], [0.58, 4.47, 9.79], [4.96, 3.58, 11.35], [2.48, 1.79, 11.35], [3.07, 3.58, 11.34], [0.58, 1.79, 11.34], [4.96, 0.9, 12.89], [2.48, 4.48, 12.89], [3.07, 0.9, 12.89], [0.58, 4.48, 12.89], [4.96, 3.58, 14.44], [2.48, 1.79, 14.44], [3.07, 3.58, 14.44], [0.58, 1.79, 14.44], [4.96, 0.9, 15.99], [2.48, 4.48, 15.99], [3.07, 0.9, 15.99], [0.58, 4.48, 15.99], [4.96, 3.58, 17.55], [2.48, 1.79, 17.55], [3.07, 3.58, 17.55], [0.58, 1.79, 17.55], [4.97, 0.9, 19.1], [2.48, 4.48, 19.1], [3.07, 0.9, 19.1], [0.58, 4.47, 19.1], [4.97, 3.58, 20.65], [2.49, 1.8, 20.65], [3.08, 3.59, 20.66], [0.59, 1.78, 20.66], [0.02, 0.89, 22.24], [2.5, 4.48, 22.24], [3.1, 0.86, 22.17], [0.61, 4.51, 22.18], [4.96, 3.59, 23.65], [2.49, 1.77, 23.66], [3.15, 3.5, 23.68], [0.67, 1.86, 23.68], [4.87, 6.11, 6.89], [2.38, 10.01, 6.88], [3.11, 6.27, 6.72], [0.62, 9.85, 6.72], [0.0, 8.94, 8.2], [2.49, 7.18, 8.2], [3.08, 8.95, 8.23], [0.59, 7.16, 8.24], [4.96, 6.26, 9.81], [2.48, 9.85, 9.81], [3.06, 6.28, 9.79], [0.58, 9.84, 9.79], [4.96, 8.95, 11.35], [2.48, 7.17, 11.35], [3.07, 8.95, 11.34], [0.58, 7.16, 11.34], [4.96, 6.27, 12.89], [2.48, 9.85, 12.89], [3.07, 6.27, 12.89], [0.58, 9.85, 12.89], [4.96, 8.95, 14.44], [2.48, 7.16, 14.44], [3.07, 8.95, 14.44], [0.58, 7.16, 14.44], [4.96, 6.27, 15.99], [2.48, 9.85, 15.99], [3.07, 6.27, 15.99], [0.58, 9.85, 15.99], [4.96, 8.95, 17.55], [2.48, 7.16, 17.55], [3.07, 8.95, 17.55], [0.58, 7.16, 17.55], [4.96, 6.27, 19.1], [2.48, 9.85, 19.09], [3.07, 6.27, 19.09], [0.58, 9.85, 19.09], [4.97, 8.95, 20.64], [2.48, 7.16, 20.64], [3.07, 8.95, 20.64], [0.58, 7.17, 20.64], [4.97, 6.26, 22.19], [2.48, 9.85, 22.18], [3.08, 6.27, 22.2], [0.6, 9.85, 22.2], [4.96, 8.88, 23.7], [2.47, 7.24, 23.7], [3.11, 8.98, 23.69], [0.62, 7.14, 23.7], [4.76, 0.9, 36.49], [2.28, 0.9, 36.49], [1.03, 2.7, 35.26], [3.52, 2.7, 35.26], [2.28, 0.9, 34.04], [4.76, 0.9, 34.04], [3.52, 2.7, 32.82], [1.03, 2.7, 32.82], [4.76, 0.9, 31.6], [2.28, 0.9, 31.6], [1.04, 2.69, 30.38], [3.52, 2.69, 30.38], [2.28, 0.9, 29.13], [4.76, 0.9, 29.15], [3.53, 2.71, 27.94], [1.04, 2.68, 27.94], [4.69, 0.89, 26.65], [2.29, 0.91, 26.71], [0.95, 2.56, 25.56], [3.4, 2.86, 25.56], [4.76, 4.49, 36.49], [2.28, 4.49, 36.49], [1.03, 6.28, 35.26], [3.52, 6.28, 35.26], [2.28, 4.49, 34.04], [4.76, 4.49, 34.04], [3.52, 6.28, 32.82], [1.03, 6.28, 32.82], [4.76, 4.49, 31.6], [2.28, 4.49, 31.6], [1.03, 6.28, 30.37], [3.52, 6.28, 30.38], [2.27, 4.48, 29.15], [4.76, 4.49, 29.15], [3.51, 6.27, 27.96], [1.01, 6.29, 27.91], [4.8, 4.46, 26.67], [2.23, 4.52, 26.75], [0.96, 6.28, 25.44], [3.51, 6.18, 25.61], [4.76, 8.07, 36.49], [2.28, 8.07, 36.49], [1.03, 9.86, 35.26], [3.52, 9.86, 35.26], [2.28, 8.07, 34.04], [4.76, 8.07, 34.04], [3.52, 9.86, 32.82], [1.03, 9.86, 32.82], [4.76, 8.07, 31.6], [2.28, 8.07, 31.6], [1.04, 9.86, 30.38], [3.52, 9.86, 30.36], [2.28, 8.07, 29.12], [4.76, 8.07, 29.14], [3.52, 9.84, 27.9], [1.03, 9.86, 27.95], [4.76, 8.09, 26.64], [2.28, 8.03, 26.67], [1.02, 9.95, 25.6], [3.41, 9.82, 25.44]], "largest_force_eV_per_A": 0.066}, "run_times": ["structure search with the learned potential PET-MAD and D3 (156 atoms): 507 s on 16 vCPUs (AMD EPYC).", "r²SCAN+rVV10 potentials and edges of a bulk crystal in our DFT code (4 atoms): 4 s on 16 vCPUs (AMD EPYC).", "HSE06 band edges of a bulk crystal in our DFT code (4 atoms): 8 s on 16 vCPUs (Intel Xeon).", "r²SCAN+rVV10 relaxation of a slab in our DFT code, 5 runs (60 to 156 atoms): 68 to 1,667 s each on 16 vCPUs (AMD EPYC, Intel Xeon).", "r²SCAN+rVV10 single point of a slab in our DFT code, 2 runs (156 atoms): 522 to 1,324 s each on 60 vCPUs (AMD EPYC, Intel Xeon).", "r²SCAN+rVV10 single point of a slab in our DFT code, 3 runs (60 to 96 atoms): 108 to 435 s each on 16 vCPUs (AMD EPYC, Intel Xeon)."]}